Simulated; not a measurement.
{"formula": "YNiGa3", "space_group": "I-4m2", "property": "orbital make-up of the electronic states", "method": {"name": "r²SCAN, with Löwdin's projections of the states", "program": "our DFT code", "known_error": "In our tests on 61 crystals, our DFT code and VASP agreed within 0.05 eV on a centre and 1 point on a share nine times in ten, but another choice of orbitals often changes a share by 10 to 60% of itself, and typically moves a centre by 0.1 eV, or by 0.3 for an early metal's d and 0.7 for a metal's p."}, "notes": ["Our DFT code projects the states on free atoms' orbitals, made orthogonal by Löwdin's method, and our own script averages over energy, so counts and shares are approximate.", "A shell's centre is the mean energy of the middle 80% of its filled states, over all its element's atoms, and its marks are the means around their 10% and 90% points. Its count includes its share of the bonds, so a formally empty shell has one too.", "Energies are from the Fermi level, and states are counted down to −12 eV, or −17 for Y 4d, Ga 4s and Ga 4p. A shell may have gaps between its marks, so its centre is a mean and needn't be a level. Weight in a distant band can pull a mark far out, and the centre too.", "Densities of states are of both spins, and are converged to about 5%, except beside narrow peaks and in dips. Those at the Fermi level are averaged over about 0.1 eV, so beside a steep edge they take in its tail.", "The rest of the states lies in shells that aren't named, such as most elements' outer s, or in no orbital, as between the atoms. Most metals' empty p shells aren't projected on, so their neighbours' counts and shares take in part of that weight.", "The d shell of Y is wide enough to take in part of the neighbours' states, so its weight in the filled states and at the Fermi level can be too high."], "caution": "The crystal's structure or ground state is in some doubt; see the notes after the results.", "structure": {"cell": {"a": 4.02, "c": 10.553}, "sites": [["Y", "2a", 0, 0, 0], ["Ni", "2c", 0, 0.5, 0.25], ["Ga", "2d", 0, 0.5, 0.75], ["Ga", "4e", 0, 0, 0.3839]], "relaxed_in": "r²SCAN", "starting_structure": "a guess, made by putting other elements into a known structure and scaling its cell"}, "values": {"filled_shells": {"Y 4d": {"electrons_per_atom": 2.1, "centre_eV": -2.34, "lower_mark_eV": -7.3, "upper_mark_eV": -0.3}, "Ni 3d": {"electrons_per_atom": 8.9, "centre_eV": -1.58, "lower_mark_eV": -2.7, "upper_mark_eV": -0.7}, "Ga 4s": {"electrons_per_atom": 1.0, "centre_eV": -7.35, "lower_mark_eV": -10.1, "upper_mark_eV": -3.1}, "Ga 4p": {"electrons_per_atom": 2.4, "centre_eV": -3.45, "lower_mark_eV": -8.1, "upper_mark_eV": -0.8}}, "states_at_the_fermi_level_per_eV_per_atom": 0.46, "mean_states_per_eV_per_atom_in_ranges_from_the_fermi_level": {"−1.5 to 0 eV": 0.91, "−0.3 to 0 eV": 0.57, "0 to 0.3 eV": 0.36, "0 to 1.5 eV": 0.25}, "shares_at_the_fermi_level_percent": {"Ga 4p": 33, "Y 4d": 30, "Ni 3d": 30, "Ga 4s": 3, "the rest": 5}, "states_at_the_fermi_level_per_eV_per_atom_of_its_element": {"Y 4d": 0.7, "Ni 3d": 0.69, "Ga 4s": 0.022, "Ga 4p": 0.25}}, "ground_state": {"method": "r²SCAN", "program": "our DFT code", "energy_above_hull_meV_per_atom": 68, "magnetic_order": "none"}, "notes_on_the_results": {"notes": ["Within 1.5 eV of the Fermi level the density of states, per eV and atom and averaged over about 0.1 eV, is highest (1.61) at −1.15 eV. It stays above half of that from −1.63 to −0.73 eV, which reaches beyond those 1.5 eV. Within 1.5 eV of the Fermi level it is lowest (0.18) at +0.80 eV.", "The remaining notes are on the crystal's structure and ground state.", "Another structure of this formula, one built by analogy with a form of YNiAl₃, in space group Pnma, lies 53 meV per atom below the crystal."]}, "run_times": {"this_property": ["Our DFT code, r²SCAN single point with density of states (5 atoms, 10×10×10 k-mesh, 18×18×18 k-mesh for the density of states): 18 s on 16 vCPUs (AMD EPYC)."]}}